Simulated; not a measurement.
{"interface": "coincidence interface of Mo(110) with β-Si3N4(0001)", "series": ["Clean interfaces of Mo(110) with liners and caps", "Clean interfaces of conductors with β-Si3N4(0001)"], "method": "Plane-wave PAW r²SCAN in our DFT code, at 0 K, with a smooth cutoff centred on 510 eV. The cell is a superlattice of 202 atoms and 105 Å², with no vacuum. The wire, Mo, has its own lattice, and its partner is strained to fit. The atoms and the period were relaxed with 3×2 k-points in the plane and 0.25 eV of Gaussian smearing. The works are from single points with 6×3 k-points and 0.2 eV, extrapolated to no smearing, each with a search for lower electronic states, magnetic ones included. The superlattice's k-points are staggered along z on purpose, for which our DFT code can warn of an asymmetric mesh. A parted cell has 13 Å of vacuum and a dipole correction, and was shaken and relaxed, with the atoms at the superlattice's second interface held. No reconstruction of a bare face was searched for. r²SCAN+rVV10, PBEsol and RPBE are single points on those structures, scaled to their own volumes of Mo.", "search": "The learned potentials PET-MAD-XS and PET-MAD proposed forms of a slab, in two independent searches. They made 148 relaxations and 128 short anneals, over translations of one crystal and over the number of Mo atoms at the interface. DFT's low forms then had 8 anneals of 20 ps on another learned potential. The orientation and the partner's termination were chosen, and not searched. The interface was kept sharp, so mixing and reaction weren't tried. r²SCAN relaxed 6 of the forms. The lowest (on the finer mesh, where several were close), or a more symmetric one within 0.03 eV of it, was closed into the superlattice, whose second interface is as cut. That was relaxed again when shaken, and with the potential's likeliest vacancies and extra Mo atoms. Nothing there was over 0.05 eV lower. The runs and times of that search and relaxation aren't given here.", "known_errors": "On the same structures of nine interfaces with small repeats and no magnetic metal, two of them with compound wires, VASP's r²SCAN (with rVV10 for one), on other k-points, gave works of separation within 0.05 J/m², and within 1.4%, of our DFT code's. In 12 interfaces with elemental wires that were drawn at random, and in five on SiO2, further anneals of twice the length, from another seed, found no form over 0.05 eV lower. No conductor's thickness was tested. A real liner is often amorphous, off its formula, oxidised or mixed with the wire, and a small cell has no widely spaced misfit dislocations.", "lab_check": "This sort missed its lab check, of works of adhesion. Differences between pairs were off by 1.35 J/m², or 143% of their measured size. Ours was the weakest of the one to three interfaces that we calculated for a pair. Those are at 0 K, and their bare faces can be far more reactive than real ones, while most measurements were made hot.", "doubts": ["The partner is strained by up to 3.6%, which a thick film wouldn't be.", "Some of these results are doubtful; see the notes after them."], "works": {"about": "The work of adhesion parts the two materials, and leaves a perfect face of Mo, for which any atoms come from or go to its bulk. Where the interface had moved the partner's atoms far, its face was also relaxed as cut, and the lower one counts. The work of separation leaves each face with the atoms that it had at the interface, in the nearest minimum, which needn't be their lowest. The last work parts the wire itself, and leaves its 15 nearest atoms in the cell on the partner, in the nearest minimum.", "work_of_adhesion_J_m2": {"r²SCAN": 3.16, "r²SCAN+rVV10": 3.68, "PBEsol": 3.4, "RPBE": 2.53}, "work_of_separation_J_m2": {"r²SCAN": 3.3, "r²SCAN+rVV10": 3.82, "PBEsol": 3.54, "RPBE": 2.65}, "work_of_parting_within_the_wire_J_m2": {"r²SCAN": 5.85, "r²SCAN+rVV10": 6.49, "PBEsol": 6.08, "RPBE": 5.11}, "with_a_thicker_partner": {"about": "The change in r²SCAN's work of adhesion, on the relaxations' mesh, when the partner's middle is repeated and both cells are relaxed again.", "changes": [{"partner_thickness_A": 23.6, "J_m2": 0.0, "percent": -0.1}]}, "weaker_cut_by_the_works_of_separation_and_of_parting": {"between the materials": ["r²SCAN", "r²SCAN+rVV10", "PBEsol", "RPBE"]}}, "r²SCAN": {"surface_cells_of_wire_and_partner": [15, 2], "angle_between_their_shortest_lattice_vectors_deg": 19.5, "wire_strain_percent": 0, "partner_principal_strains_percent": [3.6, 1.5], "wire_thickness_A": 13.0, "partner_thickness_A": 12.1, "wire_atoms_in_a_full_layer": 15, "wire_atoms_added_at_the_interface": 0, "wires_outer_layers": [{"atoms": 15, "spacing_from_the_partners_first_layer_A": 1.93}], "pairs_across_the_interface": {"Mo-N": {"shortest_A": 2.11, "within_2.7_A": {"pairs_per_nm2": 15.2, "mean_A": 2.3}}, "Mo-Si": {"shortest_A": 2.39, "within_3.18_A": {"pairs_per_nm2": 18.0, "mean_A": 2.68}}}, "layers": {"the wire's first layer": {"Mo": {"atoms": 15, "bader_charge_e": 0.27, "range_of_heights_A": 0.4}}, "the partner's first layer": {"N": {"atoms": 8, "bader_charge_e": -2.11, "range_of_heights_A": 0.66}, "Si": {"atoms": 6, "bader_charge_e": 2.07, "range_of_heights_A": 0.13}}, "the wire's middle": {"Mo": {"atoms": 30, "bader_charge_e": 0.0}}, "the partner's middle": {"N": {"atoms": 16, "bader_charge_e": -2.39}, "Si": {"atoms": 12, "bader_charge_e": 3.19}}}, "work_functions_of_the_bare_faces_eV": {"wire": 4.58}, "sum_of_the_sizes_of_the_atoms_moments_muB": {"joined": 0.0, "parted between the materials": 0.0, "parted within the wire": 1.9}}, "structure": {"about": "The superlattice's repeat, relaxed in r²SCAN, in Å. The interface is at z = 12.54, with the wire below it, and x is the wire's [-111].", "cell": [[0.0, -7.718, 0.0], [13.643, 0.0, 0.0], [-1.589, -1.195, 25.086]], "atoms": ["Mo 5.223 -6.841 0.298", "Mo 7.213 -4.070 0.365", "Mo 7.964 -6.631 0.377", "Mo 12.491 -4.068 0.389", "Mo 1.509 -4.145 0.398", "Mo 4.498 -4.026 0.401", "Mo 11.673 -1.356 0.403", "Mo 0.749 -1.392 0.419", "Mo 2.599 -6.595 0.420", "Mo 9.840 -3.817 0.468", "Mo 8.896 -1.390 0.488", "Mo 13.548 -6.653 0.539", "Mo 10.687 -6.547 0.599", "Mo 3.417 -1.670 0.669", "Mo 6.214 -1.456 0.733", "Mo 3.487 -5.365 2.578", "Mo 6.233 -5.314 2.598", "Mo 13.472 -2.741 2.602", "Mo 1.658 -0.205 2.643", "Mo 11.671 -5.271 2.654", "Mo 12.567 -0.180 2.673", "Mo 8.944 -5.281 2.674", "Mo 10.759 -2.709 2.678", "Mo 9.835 -0.161 2.679", "Mo 4.395 -0.167 2.681", "Mo 2.565 -2.810 2.685", "Mo 0.739 -5.325 2.697", "Mo 7.143 -7.823 2.716", "Mo 8.049 -2.748 2.723", "Mo 5.328 -2.796 2.744", "Mo 0.749 -1.467 4.888", "Mo 5.288 -6.610 4.888", "Mo -0.160 -6.605 4.890", "Mo 8.034 -6.599 4.890", "Mo 1.649 -4.054 4.892", "Mo 4.391 -4.057 4.892", "Mo 2.571 -6.618 4.898", "Mo 3.471 -1.471 4.902", "Mo 12.575 -4.021 4.910", "Mo 7.130 -4.041 4.910", "Mo 10.762 -6.599 4.912", "Mo 11.672 -1.458 4.913", "Mo 9.860 -4.026 4.913", "Mo 8.937 -1.458 4.917", "Mo 6.208 -1.465 4.920", "Mo 3.477 -5.327 7.113", "Mo 4.394 -7.893 7.118", "Mo 5.296 -2.752 7.122", "Mo 6.223 -5.315 7.123", "Mo 2.563 -2.756 7.125", "Mo 1.651 -7.896 7.125", "Mo 8.951 -5.311 7.128", "Mo 0.744 -5.317 7.133", "Mo 12.572 -7.886 7.142", "Mo 11.667 -5.309 7.144", "Mo 9.863 -7.887 7.146", "Mo 8.048 -2.739 7.149", "Mo 7.126 -7.891 7.149", "Mo -0.161 -2.750 7.155", "Mo 10.762 -2.731 7.161", "Mo 7.111 -4.024 9.307", "Mo 8.018 -6.670 9.326", "Mo 2.567 -6.594 9.329", "Mo 5.308 -6.599 9.331", "Mo 4.394 -4.042 9.340", "Mo 0.758 -1.460 9.342", "Mo 6.212 -1.481 9.356", "Mo 3.476 -1.497 9.358", "Mo 10.741 -6.626 9.375", "Mo -0.187 -6.555 9.375", "Mo 1.687 -4.060 9.389", "Mo 9.858 -4.021 9.397", "Mo 12.567 -4.014 9.400", "Mo 11.643 -1.448 9.431", "Mo 8.914 -1.477 9.441", "Mo 8.888 -5.292 11.375", "Mo 4.450 -7.873 11.409", "Mo 1.622 -7.863 11.479", "Mo 6.240 -5.303 11.503", "Mo 0.059 -2.750 11.508", "Mo 12.593 -7.895 11.553", "Mo 5.332 -2.877 11.558", "Mo 0.751 -5.358 11.596", "Mo 3.445 -5.374 11.600", "Mo 2.674 -2.691 11.612", "Mo 7.153 -7.803 11.634", "Mo 7.969 -2.676 11.659", "Mo 10.771 -2.717 11.673", "Mo 11.570 -5.437 11.732", "Mo 9.846 -7.781 11.772", "N 11.291 -7.038 13.141", "N 2.090 -6.309 13.353", "N 11.280 -4.074 13.368", "N 6.848 -6.392 13.456", "Si 12.299 -1.614 13.473", "Si 9.534 -4.206 13.503", "N 8.985 -2.536 13.505", "N 4.494 -2.738 13.521", "Si 5.627 -1.391 13.575", "Si 2.743 -8.025 13.580", "Si 5.110 -6.127 13.585", "Si -0.664 -4.366 13.600", "N 4.473 -7.765 13.665", "N -0.023 -2.718 13.796", "N 9.046 -7.704 14.714", "Si 10.805 -7.462 14.810", "Si 7.939 -6.321 14.836", "N 2.278 -3.870 14.848", "Si 1.600 -5.497 14.857", "Si 8.395 -1.624 14.861", "Si 4.027 -3.647 14.904", "N 9.025 -4.951 14.979", "N -0.141 -5.257 14.982", "N 6.635 -1.461 14.988", "N 11.610 -1.279 15.003", "N 4.726 -5.244 15.018", "Si 1.203 -2.507 15.019", "N 2.189 -1.065 15.031", "N 11.367 -3.839 16.286", "N 11.316 -6.632 16.287", "Si 12.416 -5.262 16.335", "N 2.053 -6.321 16.341", "N 8.872 -2.440 16.343", "N 7.014 -6.295 16.347", "Si 9.598 -4.049 16.358", "N 4.527 -2.821 16.377", "Si 12.091 -2.231 16.382", "N 4.544 -7.731 16.403", "Si 5.604 -1.429 16.410", "Si 5.257 -6.114 16.420", "Si 2.785 -7.918 16.429", "N 0.209 -2.423 16.451", "N 9.076 -7.704 17.738", "Si 10.834 -7.506 17.747", "Si 1.531 -5.452 17.764", "Si 8.027 -6.286 17.773", "N -0.241 -5.310 17.782", "Si 8.362 -1.600 17.785", "N 2.252 -3.841 17.799", "N 9.091 -4.876 17.806", "Si 4.019 -3.655 17.819", "N 11.593 -1.383 17.821", "N 6.596 -1.439 17.844", "N 4.778 -5.248 17.851", "Si 1.208 -2.421 17.865", "N 2.274 -1.015 17.875", "N 11.355 -6.686 19.204", "N 2.040 -6.279 19.213", "Si 12.414 -5.273 19.221", "N 8.849 -2.454 19.226", "N 7.044 -6.256 19.229", "N 11.370 -3.851 19.240", "Si 9.610 -4.047 19.253", "N 4.542 -2.809 19.255", "Si 12.079 -2.237 19.279", "N 0.208 -2.373 19.289", "Si 5.281 -6.085 19.293", "Si 2.802 -7.870 19.295", "Si 5.606 -1.402 19.296", "N 4.561 -7.695 19.322", "Si 1.541 -5.396 20.625", "N -0.224 -5.269 20.642", "Si 10.842 -7.527 20.649", "Si 8.036 -6.290 20.664", "Si 8.364 -1.613 20.670", "N 9.081 -7.715 20.677", "N 9.121 -4.905 20.692", "Si 4.038 -3.630 20.705", "Si 1.215 -2.366 20.711", "N 2.260 -3.786 20.716", "N 4.781 -5.235 20.729", "N 6.606 -1.408 20.731", "N 11.568 -1.412 20.732", "N 2.284 -8.682 20.748", "N 2.114 -6.217 22.033", "N 8.882 -2.519 22.065", "N 11.421 -6.690 22.066", "N 7.006 -6.261 22.091", "N 4.587 -2.754 22.099", "Si -1.190 -5.260 22.116", "N 0.183 -2.313 22.120", "Si 9.630 -4.103 22.180", "Si 2.795 -7.810 22.189", "Si 5.242 -6.070 22.213", "N 11.382 -3.869 22.215", "Si 12.057 -2.248 22.223", "Si 5.653 -1.379 22.232", "N 4.564 -7.693 22.329", "Si 1.591 -5.347 23.426", "N -0.108 -5.197 23.428", "N 9.129 -7.752 23.431", "Si 8.020 -6.375 23.496", "Si 8.468 -1.665 23.508", "Si 10.859 -7.469 23.510", "Si 1.153 -2.227 23.542", "N 9.193 -5.052 23.573", "N 4.645 -5.179 23.582", "Si 4.105 -3.505 23.588", "N 2.308 -3.690 23.596", "N 6.737 -1.377 23.620", "N 2.152 -8.506 23.635", "N 11.533 -1.475 23.740"]}, "notes_on_the_results": {"doubts": ["The searches didn't all end on one form, so a lower one may have been missed."]}, "run_times": ["r²SCAN relaxation of a bulk crystal, in our DFT code, 2 runs (2 to 14 atoms): 7 to 8 s each on 8 vCPUs (AMD EPYC).", "r²SCAN single point, in our DFT code, 4 runs (202 atoms): 51 to 221 s each on one H200.", "r²SCAN+rVV10 relaxation of a bulk crystal, in our DFT code (2 atoms): 8 s on 8 vCPUs (AMD EPYC).", "r²SCAN+rVV10 single point, in our DFT code, 4 runs (202 atoms): 51 to 197 s each on one H200.", "PBEsol relaxation of a bulk crystal, in our DFT code (2 atoms): 7 s on 8 vCPUs (AMD EPYC).", "PBEsol single point, in our DFT code, 4 runs (202 atoms): 29 to 42 s each on one H200.", "RPBE relaxation of a bulk crystal, in our DFT code (2 atoms): 9 s on 8 vCPUs (AMD EPYC).", "RPBE single point, in our DFT code, 4 runs (202 atoms): 29 to 45 s each on one H200.", "r²SCAN relaxation, in our DFT code, 3 runs (202 atoms): 20 to 26 s each on one H200.", "r²SCAN relaxation, in our DFT code, 4 runs (202 to 314 atoms): 51 to 439 s each on 32 vCPUs (AMD EPYC, Intel Xeon)."]}